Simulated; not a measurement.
{"material": "amorphous La₄₀Si₃₅Al₂₅ oxide", "family": "silicate, aluminate and oxynitride glasses", "design": {"Al": 25, "Mg": 0, "Sr": 0, "La": 40, "Y": 0, "Sc": 0, "Ta": 0, "Ti": 0, "nitrogen": 0}, "nominal_atomic_percent": {"La": 14.95, "Si": 13.08, "Al": 9.35, "O": 62.62}, "method": "One small cell of this glass, which a learned potential quenched from the melt. r²SCAN in the DFT code relaxed the atoms without spin, in a cell whose volume the potential had set, and HSE06 was run on the result. A gap lies between a cell's highest filled and lowest empty levels at Γ, so tail and defect states count. The formation energy is from the elements' crystals and O₂ and N₂ molecules, with no correction. The quench is many orders of magnitude faster than any real melt's, and the glass has no hydrogen or pores, so a deposited film may be denser or lighter. This composition may crystallise or unmix when it is really melted.", "check_against_measurements": "None of these values has been checked against measurements.", "atoms_in_the_cell": {"Al": 8, "La": 12, "O": 52, "Si": 11}, "shows_crystalline_order": false, "formation_energy_ev_per_atom": -3.315, "r2scan_gap_ev": 4.555, "hse06_gap_ev": 5.686, "relaxation": {"converged": true, "steps": 7, "energy_change_ev": -0.112, "largest_force_left_ev_per_angstrom": 0.038}, "structure_from_the_learned_potential": {"cubic_cell_side_angstrom": 10.6, "positions_angstrom": {"Al": [[3.412, 9.035, 0.212], [2.564, 5.092, 2.868], [1.092, 5.135, 10.581], [3.095, 0.23, 8.331], [6.288, 9.98, 9.864], [2.865, 6.84, 8.691], [10.489, 3.791, 2.392], [5.111, 8.481, 7.505]], "La": [[7.172, 2.108, 1.0], [2.798, 2.278, 5.653], [7.391, 3.147, 4.753], [4.328, 5.919, 5.889], [8.226, 7.685, 7.023], [0.502, 5.068, 6.145], [2.581, 1.608, 1.214], [10.186, 7.219, 3.257], [6.231, 6.591, 10.102], [10.115, 1.59, 7.608], [1.191, 8.781, 6.552], [6.197, 8.293, 3.619]], "O": [[4.15, 4.688, 2.299], [5.188, 8.855, 0.071], [4.95, 1.623, 1.799], [10.482, 7.489, 8.27], [7.857, 4.217, 9.518], [2.639, 5.275, 9.634], [6.513, 2.965, 7.547], [9.622, 9.87, 6.803], [0.039, 4.296, 9.4], [5.256, 2.275, 4.536], [0.667, 2.814, 6.112], [9.175, 2.062, 9.739], [2.445, 7.964, 9.885], [3.112, 0.043, 10.09], [8.797, 4.025, 6.918], [2.315, 2.708, 9.733], [8.502, 8.376, 2.07], [1.443, 4.324, 1.584], [9.911, 8.986, 10.428], [9.902, 0.034, 1.715], [1.618, 0.496, 7.429], [6.04, 1.129, 9.518], [2.981, 9.098, 1.925], [5.506, 10.388, 3.607], [3.927, 7.563, 4.013], [5.791, 7.83, 6.037], [10.109, 4.882, 3.681], [8.427, 1.773, 3.045], [10.079, 0.134, 4.351], [5.96, 5.365, 4.295], [9.328, 3.813, 1.063], [2.474, 4.653, 4.575], [6.522, 9.085, 8.379], [7.613, 10.253, 0.4], [9.995, 7.078, 5.541], [3.121, 4.047, 7.363], [3.651, 9.404, 7.461], [8.246, 1.219, 5.89], [0.07, 6.515, 0.277], [8.332, 7.113, 9.589], [7.998, 9.154, 4.951], [1.457, 8.615, 4.153], [4.773, 3.519, 9.362], [6.798, 5.648, 7.59], [4.222, 1.497, 7.699], [1.953, 6.713, 2.562], [0.416, 2.131, 2.735], [6.09, 6.414, 1.846], [6.723, 3.862, 2.394], [3.128, 1.216, 3.55], [4.588, 6.953, 8.338], [2.246, 6.706, 7.035]], "Si": [[9.922, 7.474, 9.788], [3.17, 3.814, 8.965], [7.524, 4.258, 7.877], [9.34, 3.63, 10.054], [8.939, 9.516, 1.007], [4.775, 1.191, 3.388], [5.406, 2.233, 8.512], [8.864, 10.405, 5.437], [5.687, 5.068, 2.691], [9.858, 1.018, 3.003], [2.651, 8.097, 3.168]]}}, "structure_relaxed_by_dft": {"cubic_cell_side_angstrom": 10.6, "positions_angstrom": {"Al": [[3.432, 9.019, 0.226], [2.576, 5.092, 2.881], [1.086, 5.157, 0.002], [3.081, 0.218, 8.336], [6.3, 9.971, 9.853], [2.88, 6.836, 8.695], [10.482, 3.787, 2.416], [5.109, 8.478, 7.502]], "La": [[7.151, 2.095, 1.02], [2.77, 2.237, 5.653], [7.396, 3.147, 4.739], [4.365, 5.89, 5.92], [8.225, 7.697, 7.024], [0.514, 5.046, 6.175], [2.553, 1.572, 1.207], [10.194, 7.226, 3.264], [6.23, 6.574, 10.122], [10.093, 1.566, 7.592], [1.216, 8.774, 6.51], [6.158, 8.369, 3.599]], "O": [[4.172, 4.739, 2.332], [5.202, 8.847, 0.059], [4.869, 1.724, 1.764], [10.467, 7.475, 8.278], [7.868, 4.255, 9.536], [2.623, 5.255, 9.629], [6.5, 2.958, 7.589], [9.634, 9.865, 6.772], [0.036, 4.316, 9.415], [5.25, 2.321, 4.503], [0.643, 2.79, 6.095], [9.155, 2.071, 9.709], [2.481, 7.91, 9.936], [3.097, 0.019, 10.098], [8.806, 3.956, 6.957], [2.267, 2.67, 9.72], [8.538, 8.441, 2.08], [1.434, 4.324, 1.6], [9.936, 9.012, 10.413], [9.898, 0.112, 1.658], [1.63, 0.497, 7.394], [6.026, 1.131, 9.548], [3.024, 9.098, 1.941], [5.631, 10.504, 3.458], [3.922, 7.586, 4.04], [5.783, 7.827, 6.033], [10.069, 4.854, 3.706], [8.44, 1.812, 3.041], [10.039, 0.095, 4.303], [6.007, 5.356, 4.301], [9.336, 3.775, 1.075], [2.47, 4.635, 4.585], [6.526, 9.092, 8.356], [7.627, 10.261, 0.379], [10.033, 7.071, 5.55], [3.101, 4.022, 7.374], [3.626, 9.366, 7.504], [8.238, 1.207, 5.852], [0.054, 6.535, 0.298], [8.319, 7.162, 9.617], [7.979, 9.122, 4.961], [1.454, 8.634, 4.121], [4.733, 3.487, 9.391], [6.814, 5.624, 7.563], [4.218, 1.473, 7.704], [1.957, 6.711, 2.565], [0.432, 2.13, 2.773], [6.114, 6.437, 1.862], [6.719, 3.871, 2.364], [3.144, 1.163, 3.561], [4.604, 6.932, 8.338], [2.255, 6.706, 7.04]], "Si": [[9.919, 7.492, 9.795], [3.132, 3.783, 8.972], [7.528, 4.239, 7.895], [9.341, 3.622, 10.066], [8.957, 9.545, 0.989], [4.772, 1.251, 3.351], [5.381, 2.217, 8.532], [8.85, 10.383, 5.418], [5.712, 5.096, 2.702], [9.855, 1.029, 2.991], [2.656, 8.089, 3.167]]}}, "run_times": ["a learned potential's quench at 7 K/ps in LAMMPS, 4 melts to a run, 4 runs (399 to 401 atoms): 2,427 to 2,441 s each on 4 vCPUs (AMD EPYC).", "a learned potential's quench of 6 small cells in LAMMPS (80 atoms): 325 s on 4 vCPUs (AMD EPYC).", "r²SCAN relaxation, 6 runs (80 to 83 atoms): 34 to 70 s each on 16 vCPUs (AMD EPYC, Intel Xeon).", "r²SCAN single point, 6 runs (80 to 83 atoms): 8 to 20 s each on 16 vCPUs (Intel Xeon).", "HSE06 single point, 6 runs (80 to 83 atoms): 17 to 44 s each on 16 vCPUs (Intel Xeon)."]}